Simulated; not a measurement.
{"property": "ideal tensile strength", "host": "ZnO", "host_structure": "wurtzite", "load": "tension along [2 -1 -1 3]", "series": ["Ideal strengths of wurtzite ZnO", "The ideal strength of wurtzite crystals in tension along [2 -1 -1 3]"], "definition": "The crystal is stretched along [2 -1 -1 3], which is z, with its atoms and the other five stresses relaxed. The x axis is along [0 1 -1 0]. The ideal strength is the first peak of the true stress against the engineering strain, along a path that keeps the cell's periodicity and the symmetry that the load leaves. It is an upper bound for a crystal with no defects, and real ones usually fail far below it.", "method": "r²SCAN, PBEsol and RPBE each relaxed the crystal and followed its own path, in VASP 6.6.1 (a patched build), in a cell of 4 atoms with 3,000 k-points and Gaussian smearing of 0.1 eV. All values are from plane waves to 600 eV and the PAW datasets Zn_GW and O_GW_new. Stresses were corrected for the basis's Pulay stress. An optimiser of ours relaxed whatever the load's symmetry leaves free, until what was left should change the stress by about 1% or 0.02 GPa, though a point, even the peak, can be some 6% high where the crystal is about to give way. The highest point was then nudged, within that symmetry, and relaxed again more tightly. A fall of under 2% or 0.03 GPa isn't counted as a peak. The peak is the highest calculated point, so its strain can be off by half a step, and its stress can be about 2% low. HSE06 is a single point at r²SCAN's peak, on 144 k-points. Its stress is the slope of its energy along that path, with r²SCAN's change to the finer mesh added, so it only estimates its own peak. The runs had no spin. r²SCAN's path was tested near its highest stress, and further back if it was unstable there. The test took the phonons by finite displacements (Phonopy), at the 8 wavevectors of a supercell of 32 atoms with 64 k-points, and long waves in every direction from the elastic constants under that stress. It misses instabilities at other wavevectors, and any that has healed by that strain. Wavevectors are in the conventional cell's reciprocal vectors. Gaps are those on the k-mesh. There is no spin–orbit coupling, zero-point motion or temperature.", "known_errors": "On the cases calculated so far, the main method missed its check against published measurements, most of them taken from abstracts or at second hand: the limit in tension should be at least the strength of the best whiskers, nanowires and sheets, and was 2.4 times that at the median of 31 axes. But it was over 10% below in 5, mostly fcc metals along [1 1 0], whose measurements are themselves doubtful. Over all, the order was right in 84% of the pairs whose measurements differ by over 30%. In a sample of cases, a finer k-mesh with less smearing moved most peaks by under 1%, but several metals' by up to 7%. Where a curve pauses, the mesh can also decide whether that pause counts as the first peak, and so change the value severalfold. Single points in a second code, our DFT code, on the same structures gave most peak stresses within 2%, and all over 1 GPa within 6%. Where PBEsol's peak was estimated in the same way as HSE06's, as a test, it missed that functional's own by 1% at the median, but by over 10% in a few cases.", "peak_stress_GPa": {"r2SCAN": 20.2, "PBEsol": 20.0, "RPBE": 17.8, "HSE06": 22.8}, "agreement": "The methods span 5 GPa, or 25% of their mean size.", "strain_at_the_peak_percent": {"r2SCAN": 20.0, "PBEsol": 19.2, "RPBE": 20.0}, "how_the_path_ends": {"r2SCAN, PBEsol and RPBE": "The stress passes through a smooth peak."}, "earlier_instability": "In r²SCAN no tested phonon or long wave is clearly unstable at a strain of 17.5%, where the stress is 98% of its highest.", "peak_stress_over_modulus_under_this_load_r2SCAN": 0.171, "unstrained_crystal": {"space_group": "P6_3mc (186)", "conventional_cell_to_which_the_indices_refer": {"r2SCAN": {"a_ang": 3.24, "c_ang": 5.217, "gamma": 120.0}, "PBEsol": {"a_ang": 3.231, "c_ang": 5.217, "gamma": 120.0}, "RPBE": {"a_ang": 3.32, "c_ang": 5.356, "gamma": 120.0}}, "modulus_under_this_load_from_the_elastic_constants_r2SCAN_GPa": 119, "the_same_from_a_parabola_through_the_path's_first_three_points_r2SCAN_GPa": 118, "structure_r2SCAN": {"cell_ang": [[0.0, -2.752, 1.709], [2.806, 1.376, -0.855], [0.0, 2.752, 4.432]], "atoms_ang": ["Zn 1.871 -0.004 -0.006", "Zn 0.935 -0.004 3.064", "O 1.871 1.042 1.677", "O 0.935 1.042 4.748"]}}, "path_r2SCAN": {"columns": ["strain_percent", "stress_GPa", "energy_meV_per_atom", "volume_change_percent", "strain_along_x_percent", "strain_along_y_percent", "the_Zn–O_bond_that_stretches_most_ang", "gap_eV"], "rows": ["0.0 | -0.01 | 0.0 | 0.0 | 0.0 | 0.0 | 1.973 | 1.23", "1.0 | 1.18 | 0.5 | 0.3 | -0.3 | -0.4 | 1.975 | 1.21", "2.5 | 2.95 | 2.8 | 0.6 | -0.8 | -1.1 | 1.979 | 1.19", "5.0 | 5.97 | 10.8 | 1.1 | -1.4 | -2.3 | 1.985 | 1.14", "7.5 | 9.03 | 24.2 | 1.5 | -2.0 | -3.6 | 1.994 | 1.09", "10.0 | 12.1 | 42.5 | 1.8 | -2.5 | -5.1 | 2.006 | 1.03", "12.5 | 15.0 | 65.6 | 1.9 | -2.9 | -6.7 | 2.02 | 0.97", "15.0 | 17.6 | 92.8 | 2.0 | -3.0 | -8.5 | 2.036 | 0.91", "17.5 | 19.8 | 123.2 | 1.9 | -3.0 | -10.5 | 2.056 | 0.86", "19.0 | 20.2 | 143.0 | 1.1 | -2.6 | -12.7 | 2.066 | 0.85", "19.6 | 20.2 | 149.7 | 0.8 | -2.4 | -13.6 | 2.071 | 0.85", "20.0 | 20.2 | 155.0 | 0.5 | -2.3 | -14.2 | 2.075 | 0.85", "20.3 | 20.1 | 158.9 | 0.3 | -2.1 | -14.8 | 2.079 | 0.85", "20.6 | 18.9 | 162.7 | -1.0 | -1.6 | -16.6 | 2.075 | 0.89"]}, "tests_of_stability_r2SCAN": {"columns": ["strain_percent", "lowest_phonon", "stiffness_of_the_softest_long_wave_GPa"], "rows": ["17.5 | 1.62 THz at q = (0, 0, 0.5) | 13.4"]}, "path_PBEsol_strain_percent_and_stress_GPa": "0.0 0.0; 1.0 1.11; 2.5 2.87; 5.0 5.87; 7.5 8.88; 10.0 11.9; 12.5 14.8; 15.0 17.3; 17.5 19.4; 19.2 20.0; 20.0 19.9; 20.6 19.6", "path_RPBE_strain_percent_and_stress_GPa": "0.0 -0.01; 1.0 1.1; 2.5 2.81; 5.0 5.62; 7.5 8.42; 10.0 11.1; 12.5 13.4; 15.0 15.5; 17.5 17.0; 20.0 17.8; 21.2 17.6", "at_the_highest_stress_r2SCAN": {"space_group": "Cc (9)", "stresses_xx_yy_zz_yz_xz_xy_GPa_tension_positive": [-0.02, 0.01, 20.2, 0.0, 0.0, 0.0], "bonds_in_the_cell_with_their_lengths_unstrained_and_here_ang": ["2 Zn–O: 1.97 to 2.07", "2 Zn–O: 1.98 to 2.08", "2 Zn–O: 1.97 to 1.98", "2 Zn–O: 1.97 to 1.97"], "structure": {"cell_ang": [[0.0, -2.361, 2.105], [2.741, 1.181, -1.053], [0.0, 2.361, 5.264]], "atoms_ang": ["Zn 1.823 0.112 0.008", "Zn 0.917 0.112 3.693", "O 1.873 0.778 1.976", "O 0.868 0.778 5.661"]}}, "gaps_there_on_HSE06's_mesh_eV": {"HSE06": 1.98, "r2SCAN": 0.85}, "run_times": ["r²SCAN relaxation of the crystal, in VASP (4 atoms): 609 s on 16 vCPUs (AMD EPYC).", "r²SCAN relaxations along the path, in VASP, 6 runs (4 atoms): 639 to 1,690 s each on 16 vCPUs (AMD EPYC, Intel Xeon).", "HSE06 single point at the peak, in VASP (4 atoms): 505 s on 32 vCPUs (Intel Xeon).", "r²SCAN single point at the peak, in VASP (4 atoms): 28 s on 16 vCPUs (AMD EPYC).", "r²SCAN phonons and stiffness of the unstrained crystal, in VASP (32 atoms): 4,024 s on 32 vCPUs (AMD EPYC).", "r²SCAN phonons and stiffness of the strained crystal, in VASP (32 atoms): 6,180 s on 32 vCPUs (AMD EPYC).", "PBEsol relaxation of the crystal, in VASP (4 atoms): 155 s on 16 vCPUs (AMD EPYC).", "PBEsol relaxations along the path, in VASP (4 atoms): 1,344 s on 16 vCPUs (AMD EPYC).", "RPBE relaxation of the crystal, in VASP (4 atoms): 67 s on 16 vCPUs (Intel Xeon).", "RPBE relaxations along the path, in VASP, 2 runs (4 atoms): 312 to 1,274 s each on 16 vCPUs (AMD EPYC)."]}